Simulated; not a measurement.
{"material": "amorphous Al₅₈Si₃₇La₅ oxynitride with 40% N", "family": "silicate, aluminate and oxynitride glasses", "design": {"Al": 58, "Mg": 0, "Sr": 0, "La": 5, "Y": 0, "Sc": 0, "Ta": 0, "Ti": 0, "nitrogen": 40}, "nominal_atomic_percent": {"Al": 24.12, "Si": 15.39, "La": 2.08, "O": 35.04, "N": 23.36}, "method": "One small cell of this glass, which a learned potential quenched from the melt. r²SCAN in the DFT code relaxed the atoms without spin, in a cell whose volume the potential had set, and HSE06 was run on the result. A gap lies between a cell's highest filled and lowest empty levels at Γ, so tail and defect states count. The formation energy is from the elements' crystals and O₂ and N₂ molecules, with no correction. The quench is many orders of magnitude faster than any real melt's, and the glass has no hydrogen or pores, so a deposited film may be denser or lighter. This composition may crystallise, unmix or lose nitrogen when it is really melted.", "check_against_measurements": "None of these values has been checked against measurements.", "atoms_in_the_cell": {"Al": 19, "La": 2, "N": 19, "O": 27, "Si": 12}, "shows_crystalline_order": false, "formation_energy_ev_per_atom": -2.252, "r2scan_gap_ev": 2.633, "hse06_gap_ev": 4.087, "relaxation": {"converged": true, "steps": 8, "energy_change_ev": -0.104, "largest_force_left_ev_per_angstrom": 0.054}, "structure_from_the_learned_potential": {"cubic_cell_side_angstrom": 9.807, "positions_angstrom": {"Al": [[1.219, 3.555, 5.744], [3.398, 6.376, 8.71], [7.373, 2.004, 1.346], [6.215, 5.473, 8.337], [2.878, 1.691, 3.639], [3.069, 4.153, 1.683], [3.96, 4.797, 4.274], [1.224, 7.442, 0.395], [1.785, 8.599, 7.222], [8.96, 3.975, 7.451], [5.355, 0.086, 1.985], [8.538, 1.328, 5.835], [6.078, 4.791, 1.895], [6.035, 3.112, 6.45], [1.589, 6.202, 6.336], [7.825, 6.871, 0.587], [6.267, 7.047, 3.68], [4.608, 7.29, 6.207], [5.882, 2.289, 3.951]], "La": [[1.198, 1.708, 9.615], [9.403, 5.97, 3.6]], "N": [[2.247, 3.14, 7.679], [4.605, 0.983, 3.468], [0.59, 7.703, 5.943], [7.152, 0.447, 2.299], [1.746, 5.905, 9.28], [1.266, 1.537, 2.576], [2.39, 9.505, 4.0], [6.997, 2.034, 5.381], [9.495, 0.259, 4.695], [4.797, 8.195, 2.777], [4.31, 5.476, 2.223], [4.65, 2.201, 7.683], [7.908, 8.019, 9.045], [3.009, 7.203, 7.108], [7.853, 7.98, 4.391], [4.508, 5.002, 8.203], [0.898, 8.729, 8.918], [1.203, 4.174, 1.602], [8.306, 9.347, 6.97]], "O": [[4.239, 7.293, 0.161], [6.612, 2.093, 9.547], [9.583, 2.523, 6.636], [9.498, 6.3, 0.94], [0.233, 4.995, 6.46], [2.248, 7.398, 1.838], [6.209, 3.074, 2.317], [8.839, 2.827, 1.76], [4.628, 0.568, 0.442], [2.478, 2.197, 5.363], [5.01, 6.261, 4.823], [7.388, 7.688, 2.03], [0.251, 3.658, 4.095], [7.119, 5.52, 3.139], [6.747, 5.487, 0.28], [9.73, 8.83, 2.482], [5.826, 9.664, 8.058], [3.483, 3.221, 0.25], [7.176, 4.296, 7.355], [2.371, 5.061, 5.173], [8.977, 0.853, 9.354], [6.103, 7.126, 7.339], [9.487, 4.022, 9.118], [2.485, 0.403, 7.361], [4.712, 8.839, 5.447], [3.264, 3.391, 3.231], [5.052, 3.604, 5.041]], "Si": [[9.033, 8.613, 5.527], [6.919, 8.531, 7.78], [4.028, 9.234, 4.042], [0.596, 4.983, 0.238], [0.863, 0.08, 3.462], [3.706, 3.582, 8.471], [8.073, 8.965, 2.875], [3.869, 7.112, 1.739], [3.015, 1.832, 6.887], [9.089, 9.2, 8.67], [0.393, 2.999, 2.591], [5.438, 1.161, 8.96]]}}, "structure_relaxed_by_dft": {"cubic_cell_side_angstrom": 9.807, "positions_angstrom": {"Al": [[1.221, 3.559, 5.748], [3.413, 6.383, 8.697], [7.393, 1.988, 1.33], [6.214, 5.464, 8.334], [2.887, 1.693, 3.629], [3.055, 4.165, 1.673], [3.956, 4.792, 4.263], [1.237, 7.425, 0.411], [1.79, 8.604, 7.23], [8.953, 3.985, 7.432], [5.348, 0.09, 1.967], [8.527, 1.345, 5.827], [6.055, 4.777, 1.902], [6.01, 3.102, 6.431], [1.588, 6.212, 6.306], [7.831, 6.885, 0.6], [6.247, 7.063, 3.699], [4.606, 7.311, 6.204], [5.888, 2.26, 3.945]], "La": [[1.321, 1.564, 9.627], [9.347, 5.961, 3.577]], "N": [[2.244, 3.16, 7.669], [4.599, 0.981, 3.456], [0.582, 7.716, 5.964], [7.152, 0.431, 2.279], [1.794, 5.888, 9.32], [1.276, 1.518, 2.581], [2.393, 9.475, 4.02], [6.957, 1.99, 5.398], [9.472, 0.27, 4.682], [4.81, 8.197, 2.765], [4.302, 5.477, 2.215], [4.636, 2.208, 7.685], [7.882, 8.078, 9.098], [3.008, 7.212, 7.1], [7.848, 7.979, 4.418], [4.511, 4.999, 8.178], [0.906, 8.717, 8.928], [1.193, 4.154, 1.588], [8.317, 9.362, 6.998]], "O": [[4.246, 7.304, 0.149], [6.626, 2.063, 9.528], [9.571, 2.533, 6.625], [9.514, 6.312, 0.913], [0.228, 5.006, 6.441], [2.268, 7.414, 1.841], [6.192, 3.059, 2.285], [8.811, 2.835, 1.824], [4.608, 0.573, 0.419], [2.487, 2.174, 5.362], [4.986, 6.277, 4.827], [7.449, 7.66, 2.075], [0.265, 3.645, 4.097], [7.067, 5.501, 3.173], [6.743, 5.511, 0.281], [9.733, 8.827, 2.493], [5.808, 9.665, 8.041], [3.491, 3.224, 0.247], [7.159, 4.297, 7.343], [2.381, 5.057, 5.181], [9.033, 0.871, 9.383], [6.122, 7.141, 7.334], [9.442, 4.08, 9.099], [2.454, 0.429, 7.381], [4.751, 8.852, 5.432], [3.238, 3.399, 3.221], [5.052, 3.605, 5.015]], "Si": [[9.035, 8.628, 5.543], [6.921, 8.546, 7.796], [4.036, 9.235, 4.037], [0.603, 4.971, 0.218], [0.872, 0.063, 3.474], [3.701, 3.585, 8.473], [8.086, 8.974, 2.9], [3.882, 7.115, 1.729], [3.006, 1.85, 6.886], [9.1, 9.217, 8.692], [0.399, 2.984, 2.594], [5.428, 1.161, 8.944]]}}, "run_times": ["a learned potential's quench at 7 K/ps in LAMMPS, 4 melts to a run, 4 runs (399 atoms): 3,463 to 5,687 s each on 4 vCPUs (AMD EPYC, Intel Xeon).", "a learned potential's quench of 6 small cells in LAMMPS (77 atoms): 258 s on 4 vCPUs (AMD EPYC).", "r²SCAN relaxation, 6 runs (77 to 82 atoms): 13 to 50 s each on 16 vCPUs (AMD EPYC, Intel Xeon).", "r²SCAN single point, 6 runs (77 to 82 atoms): 6 to 18 s each on 16 vCPUs (AMD EPYC, Intel Xeon).", "HSE06 single point, 6 runs (77 to 82 atoms): 11 to 38 s each on 16 vCPUs (AMD EPYC, Intel Xeon)."]}